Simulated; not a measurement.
{"material": "MoSi2", "space_group": "P6_222 (180)", "method": "Plane-wave PAW DFT, on a perfect, fully ordered crystal, which may really be disordered, or stable only at another pressure or temperature. The main method, r²SCAN, relaxed it at 0 K within its space group, and searched its primitive cell for a lower electronic or magnetic state.", "no_result": "In r²SCAN it has a gap, of 0.16 eV on its k-mesh, and no Fermi surface was found, so no Hall coefficient was calculated.", "structure_in_r²SCAN": {"conventional_cell": {"lengths_A": [4.584, 4.584, 6.5769], "angles_deg": [90.0, 90.0, 120.0]}, "primitive_vectors_A": [[4.584, 0.0, 0.0], [-2.292, 3.9698, 0.0], [0.0, 0.0, 6.5769]], "fractional_sites": [["Si", 0.1639, 0.8361, 0.8333], ["Si", 0.3277, 0.1639, 0.1667], ["Si", 0.8361, 0.6723, 0.5], ["Si", 0.8361, 0.1639, 0.8333], ["Si", 0.6723, 0.8361, 0.1667], ["Si", 0.1639, 0.3277, 0.5], ["Mo", 0.5, 0.0, 0.5], ["Mo", 0.0, 0.5, 0.1667], ["Mo", 0.5, 0.5, 0.8333]]}, "run_times": ["r²SCAN relaxation of the crystal, with a search for lower electronic states, in the DFT code (9 atoms): 79 s on 16 vCPUs (AMD EPYC).", "r²SCAN Fermi sheets at 0 K, with their orbits in a magnetic field, in the DFT code (9 atoms): 21 s on 16 vCPUs (Intel Xeon)."]}